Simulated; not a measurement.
{"property": "how strain changes a point defect's energies", "host": "rock-salt MgO", "formula": "MgO", "defect": "a vacancy of Mg paired with a vacancy of Mg", "symbol": "v_Mg–v_Mg", "method": "Plane-wave PAW DFT, in a supercell of 160 sites with one k-point away from Γ, Gaussian smearing of 0.01 eV and no symmetry, at 0 K and without vibrations, dispersion or spin–orbit coupling. Each charge starts from its own lowest site, structure and spin, which a search of many sites, rebonded shapes and random moves had found in r²SCAN and HSE06, without strain and with an older build. HSE06 relaxed the atoms to 0.005 eV/Å without strain, and to 0.01 at each strain of the series. DD-r²SCAN, r²SCAN and HSEsol each moved the atoms again, without strain. Each method has its own lattice and elastic constants, and its cutoff's middle is 510 eV in HSE06, 570 eV in DD-r²SCAN, 570 eV in r²SCAN and 570 eV in HSEsol. DD-r²SCAN is a dielectric-dependent global hybrid on r²SCAN, whose 33.3% of exact exchange is the inverse of r²SCAN's optical permittivity. G₀W₀ gives only the slope of the host's gap, on r²SCAN's orbitals and lattice and among 6×6×6 k-points. Each relaxed cell was searched for lower electronic states, with an open shell's net spin held. A strained one starts from the unstrained structure and magnetic order, so another form may come lower under strain. Dipoles come from the stress less the perfect supercell's, averaged over the defect's own symmetry. Charged formation energies have Kumagai and Oba's correction, with r²SCAN's static permittivity and its slope in the strain. Their dipoles take the band edge's own slope, in place of the program's estimated offset.", "known_error": "Against measurements, and as a share of their mean size, HSE06 missed the volumes of 12 dopants in Si, Ge, GaAs and diamond by 20% on average, the pressure shifts of 16 levels in Si, Ge, GaAs and InP by 19%, and the traceless dipoles of 6 defects in Si and diamond by 26%, with every clear sign right. Most of those levels' shifts are largely the band's own. No other host was checked, and so no oxide or nitride.", "definitions": "Strain and stress are positive in tension. The conventional cell's a lies along x and its b in the plane of x and y, and tensors are listed as xx, yy, zz, yz, xz and xy. The elastic dipole is minus the formation energy's slope in the strain, with the atoms' chemical potentials fixed. The relaxation volume is that energy's slope in the pressure, where 1 Å³ is 6.24 meV/GPa. It's the crystal's change of volume at a fixed number of sites. An atom's listed neighbours are only its nearest, and may leave out bonds that are over about a tenth longer. So these volumes and the series leave out the new site that a vacancy's atom may take elsewhere, which its formation volume and enthalpy would include. A charged defect's values depend on where its electrons go, and have the Fermi level tied to the valence band's top unless they name the conduction band. Where a strain splits either edge, dipoles and slopes take its mean, while the series takes the highest valence state and the lowest conduction one. Under biaxial strain the crystal is a film on the named plane with a free face, and under uniaxial stress a bar along the named direction with free sides, both by linear elasticity. Slopes are for the printed orientation under each equivalent plane or direction. The series takes at each sign the one that lowers the energy most, as if the defect could turn. Each charge is oriented and turned by itself, so the difference of two charges' printed slopes needn't be a level's.", "notes": ["At the charge -3: In the search this pair lay above its separated parts at every Fermi level, so it isn't bound, and would last only while they can't move.", "By the search it can also take the charge -4, 0 and +1, at which it wasn't strained.", "All the methods share a supercell and k-point that needn't have the host's symmetry. Where an unpaired electron has nearly equal orbitals to choose from, that can pick one or turn the dipole.", "r²SCAN has no value for the charge -3, since its spin was shared out differently.", "In HSE06 the correction for the charge's images gives +5 Å³ of the relaxation volume of the charge -3, which is less sure for that."], "host_crystal": {"space_group": "Fm-3m", "a_b_c_Å": {"HSE06": [4.202, 4.202, 4.202], "DD-r²SCAN": [4.166, 4.166, 4.166], "r²SCAN": [4.204, 4.204, 4.204], "HSEsol": [4.175, 4.175, 4.175]}, "volume_per_atom_Å3": {"HSE06": 9.27, "DD-r²SCAN": 9.04, "r²SCAN": 9.29, "HSEsol": 9.1}, "bulk_modulus_GPa": {"HSE06": 167, "DD-r²SCAN": 181, "r²SCAN": 167, "HSEsol": 173}, "elastic_constants_in_HSE06_GPa": {"C11": 306, "C12": 97, "C44": 155}, "band_gap_eV": {"HSE06": 6.55, "DD-r²SCAN": 8.94, "r²SCAN": 5.69, "HSEsol": 6.69}, "gap_under_pressure_meV_per_GPa": {"HSE06": 64.5, "DD-r²SCAN": 64.7, "r²SCAN": 61.2, "HSEsol": 63.3, "G₀W₀": 73.0}, "dipole_to_add_per_unit_charge_for_the_conduction_band_in_HSE06_eV": [10.8, 10.8, 10.8, 0.0, 0.0, 0.0]}, "states": [{"charge": -2, "net_spin_μB": 2, "structure_in_HSE06": {"point_group_within_0.04_Å": "mmm", "in_words": "A site of Mg, which in the perfect crystal has 6 neighbours at a mean 2.10 Å, is empty, with 6 O at 2.21 to 2.27 Å from its middle. A second has the same distances. The largest moments, in μB, are 0.77 on O and 0.77 on O.", "nearest_atoms_Å": ["O -1.04 -1.04 -2.21", "O 1.03 1.04 -2.21", "O -1.03 -1.04 2.21", "O 1.04 1.04 2.21", "O -3.31 -1.06 0.00", "O 1.06 3.31 0.00", "O -1.06 -3.31 0.00", "O 3.30 1.06 0.00", "O -1.21 1.21 0.00", "O 1.21 -1.21 0.00"]}, "elastic_dipole_eV": {"HSE06": [7.2, 7.2, 8.0, 0.0, 0.0, 4.2], "DD-r²SCAN": [7.3, 7.3, 8.6, 0.0, 0.0, 3.9], "r²SCAN": [6.3, 6.3, 5.8, 0.0, 0.0, 4.2], "HSEsol": [6.8, 6.8, 7.5, 0.0, 0.0, 4.4]}, "relaxation_volume_Å3": {"HSE06": 7.1, "DD-r²SCAN": 6.8, "r²SCAN": 5.9, "HSEsol": 6.5}, "relaxation_volume_with_the_Fermi_level_at_the_conduction_band_Å3": {"HSE06": -13.5, "DD-r²SCAN": -13.9, "r²SCAN": -13.7, "HSEsol": -13.8}, "slopes_of_the_formation_energy": {"meV_per_%_of_biaxial_strain": {"(0 0 1)": {"HSE06": -93, "DD-r²SCAN": -94, "r²SCAN": -90, "HSEsol": -92}, "(0 1 0), (1 0 0)": {"HSE06": -106, "DD-r²SCAN": -115, "r²SCAN": -82, "HSEsol": -102}}, "meV_per_%_of_strain_under_uniaxial_stress": {"[1 1 0]": {"HSE06": -88, "DD-r²SCAN": -85, "r²SCAN": -87, "HSEsol": -89}, "[1 -1 0]": {"HSE06": -1, "DD-r²SCAN": -3, "r²SCAN": 1, "HSEsol": 4}, "[1 0 -1], [0 1 1], [1 0 1], [0 1 -1]": {"HSE06": -50, "DD-r²SCAN": -54, "r²SCAN": -39, "HSEsol": -47}}}}, {"charge": -3, "net_spin_μB": 1, "structure_in_HSE06": {"point_group_within_0.04_Å": "mm2", "in_words": "A site of Mg, which in the perfect crystal has 6 neighbours at a mean 2.10 Å, is empty, with 6 O at 2.23 to 2.26 Å from its middle. A second has the same distances. The largest moments, in μB, are 0.77 on O.", "nearest_atoms_Å": ["O -1.03 2.23 1.06", "O 1.06 -2.23 -1.03", "O 1.06 2.23 -1.03", "O -1.03 -2.23 1.06", "O -3.30 0.00 1.06", "O -1.19 0.00 -1.19", "O 3.31 0.00 -1.05", "O -1.06 0.00 3.31", "O 1.21 0.00 1.21", "O 1.06 0.00 -3.30"]}, "elastic_dipole_eV": {"HSE06": [11.2, 12.0, 11.2, 0.0, -2.1, 0.0], "DD-r²SCAN": [11.5, 12.5, 11.5, 0.0, -2.0, 0.0], "HSEsol": [10.7, 11.5, 10.7, 0.0, -2.3, 0.0]}, "relaxation_volume_Å3": {"HSE06": 11.0, "DD-r²SCAN": 10.5, "HSEsol": 10.2}, "relaxation_volume_with_the_Fermi_level_at_the_conduction_band_Å3": {"HSE06": -20.0, "DD-r²SCAN": -20.6, "HSEsol": -20.3}, "slopes_of_the_formation_energy": {"meV_per_%_of_biaxial_strain": {"(0 0 1), (1 0 0)": {"HSE06": -160, "DD-r²SCAN": -171, "HSEsol": -157}, "(0 1 0)": {"HSE06": -147, "DD-r²SCAN": -155, "HSEsol": -145}}, "meV_per_%_of_strain_under_uniaxial_stress": {"[1 1 0], [1 -1 0], [0 1 1], [0 1 -1]": {"HSE06": -76, "DD-r²SCAN": -80, "HSEsol": -73}, "[1 0 -1]": {"HSE06": -92, "DD-r²SCAN": -94, "HSEsol": -91}, "[1 0 1]": {"HSE06": -49, "DD-r²SCAN": -52, "HSEsol": -43}}}}], "levels": [{"transition": "(-2/-3)", "above_the_valence_band_eV": {"HSE06": 2.03, "DD-r²SCAN": 3.26, "HSEsol": 2.0}, "growth_of_its_distance_from_the_valence_band_meV_per_GPa": {"HSE06": 24, "DD-r²SCAN": 23, "HSEsol": 23}, "growth_of_its_distance_from_the_conduction_band_meV_per_GPa": {"HSE06": 41, "DD-r²SCAN": 42, "HSEsol": 41}}], "agreement_of_the_methods": "Each of the defect's volumes and slopes has 3 to 4 methods. Of the 15 that aren't close to zero, they agree on every sign, and their range is a median 7% of the largest size. They agree on the order of the charges' volumes.", "series_in_HSE06": {"hydrostatic_pressure": {"volume_change_%": [-1.5, 0.0, 1.5], "pressure_GPa": [2.59, 0.0, -2.42], "band_gap_eV": [6.718, 6.554, 6.395], "charge_-2": {"change_in_formation_energy_meV": [103, 0, -114], "mean_distance_from_an_empty_site_of_Mg_to_its_neighbours_Å": [2.227, 2.245, 2.263]}, "charge_-3": {"change_in_formation_energy_meV": [160, 0, -172], "mean_distance_from_an_empty_site_of_Mg_to_its_neighbours_Å": [2.229, 2.247, 2.264]}, "(-2/-3)_above_the_valence_band_eV": [2.084, 2.027, 1.969]}, "biaxial_strain_on_(0 0 1)_unless_another_is_named": {"strain_%": [-2.0, -1.0, 0.0, 1.0, 2.0], "stress_GPa": [-7.76, -3.63, 0.0, 3.2, 6.02], "volume_change_per_unit_strain": 1.36, "band_gap_eV": [6.792, 6.671, 6.554, 6.392, 6.232], "rise_of_the_valence_top_beyond_its_mean_slope_meV": [51, 29, 0, 15, 28], "charge_-2": {"plane": ["(0 0 1)", "(0 0 1)", null, "(0 1 0)", "(0 1 0)"], "change_in_formation_energy_meV": [24, 21, 0, -148, -322], "mean_distance_from_an_empty_site_of_Mg_to_its_neighbours_Å": [2.21, 2.228, 2.245, 2.261, 2.277]}, "charge_-3": {"plane": ["(0 1 0)", "(0 1 0)", null, "(0 0 1)", "(0 0 1)"], "change_in_formation_energy_meV": [43, 37, 0, -215, -460], "mean_distance_from_an_empty_site_of_Mg_to_its_neighbours_Å": [2.21, 2.229, 2.247, 2.262, 2.277]}, "(-2/-3)_above_the_valence_band_eV": [2.045, 2.043, 2.027, 1.96, 1.889]}, "uniaxial_stress_along_[1 1 0]_unless_another_is_named": {"strain_%": [-1.0, 0.0, 1.0], "stress_GPa": [-3.36, 0.0, 3.15], "volume_change_per_unit_strain": 0.65, "band_gap_eV": [6.59, 6.554, 6.438], "rise_of_the_valence_top_beyond_its_mean_slope_meV": [33, 0, 45], "charge_-2": {"direction": ["[1 -1 0]", null, "[1 1 0]"], "change_in_formation_energy_meV": [-74, 0, -182], "mean_distance_from_an_empty_site_of_Mg_to_its_neighbours_Å": [2.237, 2.245, 2.253]}, "charge_-3": {"direction": ["[1 0 1]", null, "[1 0 -1]"], "change_in_formation_energy_meV": [-60, 0, -233], "mean_distance_from_an_empty_site_of_Mg_to_its_neighbours_Å": [2.237, 2.247, 2.254]}, "(-2/-3)_above_the_valence_band_eV": [2.041, 2.027, 1.976]}}, "run_times": ["HSE06 relaxation and search for lower states of the perfect supercell, in the DFT code (160 atoms): 27 s on one H100.", "HSE06 relaxation and search for lower states, in the DFT code, 2 runs (158 atoms): 28 to 31 s each on one H200.", "HSE06 relaxations and searches for lower states under strain of the perfect supercell, in the DFT code (160 atoms): 40 s on one H100.", "HSE06 relaxations and searches for lower states under strain of the perfect supercell, in the DFT code, 6 runs (160 atoms): 38 to 82 s each on one H200.", "HSE06 relaxations and searches for lower states under strain, in the DFT code, 2 runs (158 atoms): 170 to 186 s each on one H200.", "DD-r²SCAN relaxation and search for lower states of the perfect supercell, in the DFT code (160 atoms): 33 s on one H200.", "DD-r²SCAN relaxation and search for lower states, in the DFT code, 2 runs (158 atoms): 55 to 57 s each on one H200.", "r²SCAN relaxation and search for lower states of the perfect supercell, in the DFT code (160 atoms): 104 s on 8 vCPUs (AMD EPYC).", "r²SCAN relaxation and search for lower states, in the DFT code, 2 runs (158 atoms): 353 to 574 s each on 8 vCPUs (AMD EPYC).", "HSEsol relaxation and search for lower states of the perfect supercell, in the DFT code (160 atoms): 41 s on one H200.", "HSEsol relaxation and search for lower states, in the DFT code, 2 runs (158 atoms): 35 to 44 s each on one H200."]}